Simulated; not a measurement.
{"material": "Pbcn W₂C(010) on Pnma GdGaO₃(110)", "family": "metals on semiconductors and insulators", "design": {"substrate": "GdGaO3", "film": "W2C", "fit": 1}, "method": "One abrupt interface between two stoichiometric slabs in vacuum, at 0 K, with the film strained to the substrate. Indices are on the axes of each space group's standard setting. Each crystal was relaxed beforehand in r²SCAN+rVV10 in VASP. The learned potential PET-MAD ranked its faces and endings, and with D3 chose the arrangement, and but for magnetic metals and some other magnets set the film's thinning and inner displacements and each slab's far face, which DFT holds as they are. r²SCAN+rVV10 in our DFT code (PAW, 480 eV, dipole correction) relaxed up to 6 Å on each side of the interface, and the same atoms of each slab alone, for up to three pairs of endings. The values are those of the pair with the highest work of separation less the cost of its two cuts, which is the potential's less what the bare slabs gain in DFT. Band edges are those of the unstrained bulk crystals in HSE06, plus any spin–orbit shift from r²SCAN in VASP, lined up by the atoms' potentials in each slab's middle, and followed to the interface along any field there.", "check_against_measurements": {"summary": "The barriers were compared with published measurements on 249 pairs, whatever face was measured and with a pair's two barriers related by its measured gap, and were 0.45 eV off for electrons and 0.53 for holes (root mean square), with the largest misses on wide gaps. Their differences between two substrates under one metal beat predicting none, though for electrons only narrowly without the gaps of over 5 eV, but those between two metals on one substrate didn't: they were 0.44 eV off against 0.38, though 70% of those measured at 0.2 eV or more had the right sign. The works were compared with those of 62 pairs, mostly from liquid drops on ceramics or glass and then raised by 28% (the median by which the solid metals' calculated surface energies exceed their liquids' measured surface tensions), and were 0.76 J/m² too high on average, most of all on nitrides, SiC and diamond, and their differences were worse than predicting none (1.04 against 0.54 J/m²). The dipole is unchecked. Where two metals' barriers were calculated to differ by 0.65 eV or more, the measured difference was typically a third of that, so a ranking of metals is the calculation's, and may not hold in real contacts. The 25 electron barriers that were calculated at 0.6 eV or less, with 1.5 eV or more for holes, were 0.5 eV too low on average. About a fifth of the library was added after this comparison: most of its magnets, ordered alloys and semimetals, every crystal of over 24 atoms, and those with Pr, Nd or a noble gas. Eleven electron barriers with those metals, seven of them Cr's, were then 0.77 eV off, or 0.43 without Cr on BN, which was 2.2 eV too low. Three more were stopped unfinished.", "properties": {"electron barrier": {"bar": "missed, with an error in a change of substrate of 0.63 eV, against a bar of 0.40 and 1.31 for predicting no change", "least_change_taken_as_resolved": "0.65 eV"}, "hole barrier": {"bar": "missed, with an error in a change of substrate of 0.80 eV, against a bar of 0.40 and 1.71 for predicting no change", "least_change_taken_as_resolved": "0.8 eV"}}, "failed": {"a barrier's change between two metals on one substrate": "an error of 0.44 eV, against a bar of 0.40 and 0.38 for predicting no change", "work of separation": "an error in a change of 1.04 J/m², against a bar of 0.45 and 0.54 for predicting no change"}}, "known_limit": "Against measurements of liquid metals on crystals with a gap, this method's works of separation did worse than predicting no change. They are those of ideal, clean faces, and can be many times the measured ones, above all on diamond, SiC and nitrides. Where our DFT code holds a lanthanide's 4f shell in the core, it uses pslibrary's PAW files with an added f projector. That projector was set by agreement with VASP, so a repeat in VASP isn't wholly independent.", "warnings": ["The 4f electrons of Gd are held in the core, as for a trivalent atom, by pslibrary's PAW files with an added f projector that was set by agreement with VASP.", "Nothing tests how far the two crystals would react in time, or whether this interface could be grown. Other faces, endings or oxygen contents can give very different values."], "caution": "Some of these results are doubtful; see the notes after them.", "substrate": {"formula": "GdGaO3", "space_group": "Pnma", "lattice_lengths_A": [5.528, 7.578, 5.285], "face": "(110)", "cells_in_the_ending": 1, "outer_planes_before_relaxing": "O₂, GdO at 0.5 Å, Ga₂ at 1.3 Å, GdO at 2.0 Å (the cut goes through a plane of GdO₄, and leaves it partly filled, with O₂)", "on_the_relaxed_bare_face": "each element's outermost atom lies at a depth of 0.0 Å for O, 0.4 Å for Gd and 1.2 Å for Ga", "hse06_gap_eV": 5.82, "r2scan_rvv10_gap_without_spin_orbit_coupling_eV": 4.77, "spin_orbit_coupling_included": true, "bare_ionisation_energy_eV": 7.89, "bare_electron_affinity_eV": 2.07}, "film": {"formula": "W2C", "space_group": "Pbcn", "lattice_lengths_A": [4.705, 6.063, 5.194], "face": "(010)", "cells_in_the_ending": 1, "outer_planes_before_relaxing": "W₂C, W₂C at 1.6 Å", "on_the_relaxed_bare_face": "each element's outermost atom lies at a depth of 0.0 Å for C and 0.2 Å for W", "note": "The lattice lengths are the unstrained crystal's, and the bare levels the strained film's.", "bare_work_function_eV": 4.73}, "fit": "2 cells of W₂C(010) on 1 of GdGaO₃(110), with [001] along [001], in 49.6 Å² and 138 atoms; the film is strained by +1.8% and −0.3% in the plane and −0.6% along its normal", "values": {"electron_barrier_eV": 1.76, "hole_barrier_eV": 4.07, "work_of_separation_J_per_m2": 2.81, "shortest_distance_across_A": 1.97, "interface_dipole_eV": 0.91}, "standard_errors": {"work_of_separation_J_per_m2": 0.14, "electron_barrier_eV": 0.11, "hole_barrier_eV": 0.11, "interface_dipole_eV": 0.33, "shortest_distance_across_A": 0.04}, "definitions": {"electron_barrier_eV": "The substrate's conduction edge less the Fermi level.", "hole_barrier_eV": "The Fermi level less the substrate's valence edge.", "work_of_separation_J_per_m2": "The energy to part the interface into two relaxed slabs, with the film still strained.", "shortest_distance_across_A": "The shortest distance between an atom of the substrate and one of the film.", "interface_dipole_eV": "How far joining raises the film's levels against the substrate's, from where a common vacuum level puts them.", "standard_errors": "Rough allowances for tied endings, a field in a slab, charge in r²SCAN's bands or a semimetal's gap on the k-mesh. They aren't statistical, and leave out the method's own error."}, "search": ["the learned potential PET-MAD, with D3's dispersion, relaxed 64 placings of 4 pairs of endings, and has a work of separation of 2.72 J/m² for this one", "GdGaO₃ ends, before relaxing and in one cell of its face, in O₂, GdO at 0.5 Å, Ga₂ at 1.3 Å, GdO at 2.0 Å (the cut goes through a plane of GdO₄, and leaves it partly filled, with O₂)", "W₂C ends, before relaxing and in one cell of its face, in W₂C, W₂C at 1.6 Å", "the potential has no spin, and was given Y in place of Gd"], "other_endings": ["in the same DFT with W₂C ending in W₂C, W₂C at 1.5 Å, which ranks 0.28 J/m² behind: electron barrier 1.70 eV, hole barrier 4.12 eV, dipole +0.65 eV and work of separation 2.52 J/m², with a bare work function of 4.42 eV for W₂C and W–O nearest across (its joined cell's furthest atom, of O, moved 0.99 Å; less sure, for the start of a reaction or of mixing)", "in the same DFT with GdGaO₃ ending in GdO, O at 0.4 Å, O at 0.7 Å, Ga₂ at 1.4 Å (the cut goes through a plane of Gd₂O₄, and leaves it partly filled, with GdO₂) and W₂C ending in W₂C, W₂C at 1.5 Å, which ranks 0.31 J/m² behind: electron barrier 1.97 eV, hole barrier 3.85 eV, dipole +1.58 eV and work of separation 2.54 J/m², with a bare ionisation energy of 6.69 eV for GdGaO₃, a bare work function of 4.42 eV for W₂C and W–O nearest across (its joined cell's furthest atom, of Ga, moved 2.34 Å; less sure, for a rearranged joined cell)", "another pair of endings ties with the first, in this ranking or in the potential's alone, so its values could have come first"], "bonding": "shortest distance across 1.97 Å (W–O, the film's atom first); contacts within 1.17 times their covalent radii and 0.7 Å of both atoms' shortest: W–O 8.1 per nm² at 1.97–2.08 Å, C–Gd 2.0 per nm² at 2.43 Å, W–Ga 2.0 per nm² at 2.68 Å", "structure": {"cell_A": [[5.285, 0.0, 0.0], [0.0, 9.381, 0.0], [0.0, 0.0, 46.08]], "symbols": "O O Gd O Ga Ga O Gd O O O O Gd O Ga Ga O Gd O O O O Gd O Ga Ga O Gd O O O O Gd O Ga Ga O Gd O O O O Gd O Ga Ga O Gd O O O O Gd O Ga Ga O Gd O O O O Gd O Ga Ga O Gd O O O O Gd O Ga Ga O Gd O O O O Gd O Ga Ga O Gd O O C W W W W C C W W W W C C W W W W C C W W W W C C W W W W C C W W W W C C W W W W C C W W W W C", "substrate_atoms": 90, "positions_from_the_learned_potential_A": [[2.1, 7.2, 6.92], [4.51, 8.83, 7.33], [0.09, 6.83, 7.4], [4.22, 4.75, 7.46], [0.12, 3.78, 8.4], [2.88, 8.29, 8.12], [1.42, 2.53, 8.59], [0.03, 0.68, 8.96], [0.81, 5.4, 9.13], [3.77, 7.03, 9.33], [1.09, 8.1, 9.34], [3.12, 0.43, 9.37], [2.94, 5.0, 9.4], [4.21, 2.98, 9.69], [2.56, 2.05, 10.29], [0.09, 6.75, 10.41], [0.99, 1.09, 11.01], [2.56, 8.49, 11.19], [2.06, 3.7, 11.22], [4.28, 5.37, 11.43], [1.61, 6.45, 11.57], [4.73, 8.14, 11.65], [5.18, 3.31, 11.78], [3.65, 1.38, 11.92], [0.0, 0.39, 12.57], [2.64, 5.08, 12.57], [1.6, 8.81, 13.23], [0.09, 6.82, 13.4], [0.53, 2.02, 13.55], [3.69, 3.79, 13.68], [1.05, 4.75, 13.69], [3.17, 6.52, 13.82], [2.73, 1.72, 13.96], [4.24, 9.11, 14.14], [2.64, 8.15, 14.8], [0.0, 3.46, 14.8], [1.05, 7.18, 15.46], [2.55, 5.19, 15.64], [2.12, 0.39, 15.78], [4.24, 2.16, 15.91], [1.6, 3.12, 15.92], [4.76, 4.89, 16.05], [5.2, 0.09, 16.2], [3.69, 7.48, 16.37], [0.0, 6.52, 17.03], [2.64, 1.83, 17.03], [1.6, 5.55, 17.69], [0.09, 3.56, 17.87], [0.53, 8.14, 18.02], [3.69, 0.53, 18.14], [1.05, 1.49, 18.16], [3.17, 3.26, 18.28], [2.73, 7.84, 18.43], [4.24, 5.86, 18.6], [2.64, 4.89, 19.27], [0.0, 0.2, 19.27], [1.05, 3.92, 19.93], [2.55, 1.93, 20.1], [2.12, 6.52, 20.25], [4.24, 8.28, 20.38], [1.6, 9.24, 20.39], [4.76, 1.63, 20.52], [5.2, 6.21, 20.66], [3.69, 4.23, 20.84], [0.02, 3.26, 21.48], [2.64, 7.96, 21.5], [1.63, 2.26, 22.14], [0.08, 0.34, 22.33], [0.55, 4.92, 22.42], [3.67, 6.62, 22.57], [1.01, 7.69, 22.66], [3.2, 9.34, 22.84], [2.73, 4.56, 22.78], [4.28, 2.56, 23.07], [2.66, 1.61, 23.76], [5.23, 6.34, 23.66], [1.03, 0.68, 24.47], [2.44, 8.14, 24.66], [2.07, 3.25, 24.61], [4.21, 4.92, 24.7], [1.56, 6.07, 24.74], [4.63, 7.76, 25.07], [5.18, 2.86, 25.12], [3.69, 1.08, 25.41], [5.08, 0.05, 26.14], [2.49, 4.71, 25.69], [1.87, 7.65, 27.01], [5.24, 6.28, 26.64], [0.87, 4.25, 26.67], [3.32, 5.4, 27.13], [1.83, 7.57, 39.16], [0.11, 6.59, 38.88], [3.55, 8.54, 38.88], [2.74, 6.4, 37.54], [0.93, 8.73, 37.55], [4.47, 5.22, 37.56], [1.83, 5.22, 36.04], [3.58, 8.71, 36.03], [0.08, 6.42, 36.04], [0.93, 8.78, 34.52], [2.73, 6.36, 34.53], [4.47, 7.57, 34.5], [1.83, 7.57, 33.04], [0.09, 6.37, 33.03], [3.57, 8.77, 33.03], [2.72, 6.41, 31.5], [0.93, 8.69, 31.5], [4.48, 5.24, 31.51], [1.85, 5.18, 29.96], [3.59, 8.74, 30.03], [0.09, 6.42, 30.01], [0.91, 8.7, 28.52], [2.7, 6.58, 28.63], [4.45, 7.65, 28.46], [1.83, 2.88, 39.16], [0.11, 1.9, 38.88], [3.55, 3.85, 38.88], [2.74, 1.71, 37.54], [0.93, 4.04, 37.55], [4.47, 0.53, 37.56], [1.83, 0.53, 36.04], [3.58, 4.02, 36.03], [0.08, 1.73, 36.04], [0.93, 4.09, 34.52], [2.73, 1.67, 34.53], [4.47, 2.88, 34.5], [1.84, 2.88, 33.05], [0.09, 1.68, 33.03], [3.58, 4.08, 33.02], [2.71, 1.74, 31.51], [0.94, 4.05, 31.54], [4.47, 0.54, 31.54], [1.81, 0.5, 29.99], [3.59, 4.01, 30.04], [0.08, 1.71, 30.04], [0.95, 3.82, 28.6], [2.77, 1.86, 28.67], [4.48, 2.82, 28.41]], "relaxed_positions_A": [[2.1, 7.2, 6.92], [4.51, 8.83, 7.33], [0.09, 6.83, 7.4], [4.22, 4.75, 7.46], [0.12, 3.78, 8.4], [2.88, 8.29, 8.12], [1.42, 2.53, 8.59], [0.03, 0.68, 8.96], [0.81, 5.4, 9.13], [3.77, 7.03, 9.33], [1.09, 8.1, 9.34], [3.12, 0.43, 9.37], [2.94, 5.0, 9.4], [4.21, 2.98, 9.69], [2.56, 2.05, 10.29], [0.09, 6.75, 10.41], [0.99, 1.09, 11.01], [2.56, 8.49, 11.19], [2.06, 3.7, 11.22], [4.28, 5.37, 11.43], [1.61, 6.45, 11.57], [4.73, 8.14, 11.65], [5.18, 3.31, 11.78], [3.65, 1.38, 11.92], [0.0, 0.39, 12.57], [2.64, 5.08, 12.57], [1.6, 8.81, 13.23], [0.09, 6.82, 13.4], [0.53, 2.02, 13.55], [3.69, 3.79, 13.68], [1.05, 4.75, 13.69], [3.17, 6.52, 13.82], [2.73, 1.72, 13.96], [4.24, 9.11, 14.14], [2.64, 8.15, 14.8], [0.0, 3.46, 14.8], [1.05, 7.18, 15.46], [2.55, 5.19, 15.64], [2.12, 0.39, 15.78], [4.24, 2.16, 15.91], [1.6, 3.12, 15.92], [4.76, 4.89, 16.05], [5.2, 0.09, 16.2], [3.69, 7.48, 16.37], [0.0, 6.52, 17.03], [2.64, 1.83, 17.03], [1.6, 5.55, 17.69], [0.09, 3.56, 17.87], [0.53, 8.14, 18.02], [3.69, 0.53, 18.14], [1.05, 1.49, 18.16], [3.17, 3.26, 18.28], [2.73, 7.84, 18.43], [4.24, 5.86, 18.6], [2.64, 4.89, 19.27], [0.0, 0.2, 19.27], [1.05, 3.92, 19.93], [2.55, 1.93, 20.1], [2.12, 6.52, 20.25], [4.24, 8.28, 20.38], [1.6, 9.24, 20.39], [4.76, 1.63, 20.52], [5.2, 6.21, 20.66], [3.69, 4.23, 20.84], [0.01, 3.25, 21.5], [2.64, 7.95, 21.52], [1.6, 2.29, 22.16], [0.07, 0.32, 22.36], [0.51, 4.89, 22.45], [3.68, 6.65, 22.58], [1.02, 7.65, 22.66], [3.15, 9.36, 22.81], [2.72, 4.57, 22.82], [4.26, 2.56, 23.08], [2.65, 1.62, 23.76], [5.23, 6.33, 23.69], [1.04, 0.7, 24.47], [2.43, 8.17, 24.71], [2.09, 3.24, 24.65], [4.2, 4.93, 24.75], [1.57, 6.04, 24.75], [4.66, 7.75, 25.05], [5.17, 2.8, 25.19], [3.69, 0.99, 25.38], [5.06, 0.01, 26.22], [2.49, 4.7, 25.73], [1.86, 7.61, 27.05], [5.2, 6.25, 26.67], [0.85, 4.24, 26.68], [3.26, 5.34, 27.23], [1.87, 7.55, 39.25], [0.15, 6.58, 38.97], [3.59, 8.53, 38.97], [2.78, 6.39, 37.63], [0.96, 8.72, 37.64], [4.51, 5.21, 37.65], [1.87, 5.21, 36.13], [3.62, 8.7, 36.12], [0.12, 6.41, 36.13], [0.97, 8.77, 34.61], [2.77, 6.35, 34.62], [4.51, 7.56, 34.59], [1.87, 7.56, 33.13], [0.12, 6.36, 33.1], [3.61, 8.75, 33.11], [2.76, 6.4, 31.58], [0.96, 8.69, 31.55], [4.52, 5.22, 31.59], [1.89, 5.17, 29.99], [3.61, 8.72, 30.14], [0.12, 6.43, 30.1], [0.92, 8.69, 28.55], [2.68, 6.61, 28.68], [4.46, 7.63, 28.54], [1.87, 2.86, 39.25], [0.15, 1.89, 38.97], [3.59, 3.84, 38.97], [2.78, 1.7, 37.63], [0.96, 4.03, 37.64], [4.51, 0.52, 37.65], [1.87, 0.52, 36.13], [3.62, 4.01, 36.12], [0.12, 1.72, 36.13], [0.97, 4.08, 34.61], [2.77, 1.66, 34.62], [4.51, 2.87, 34.59], [1.88, 2.87, 33.13], [0.14, 1.67, 33.12], [3.61, 4.07, 33.11], [2.77, 1.74, 31.56], [0.99, 4.04, 31.59], [4.52, 0.53, 31.62], [1.85, 0.49, 30.04], [3.61, 3.96, 30.15], [0.14, 1.7, 30.11], [1.01, 3.78, 28.6], [2.78, 1.87, 28.73], [4.51, 2.86, 28.47]], "largest_force_eV_per_A": 0.04}, "notes_on_the_results": {"warnings": ["GdGaO₃'s bare levels, and so the dipole, are those of its partly filled plane, and may be far from a real surface's. So may the line-up, where the crystals hardly bond.", "The crystals have begun to react or mix, and the values include that. These atoms have lost at least half of their shortest bonds to their own crystal, and are bonded to the other: 1 O of GdGaO₃ (from Ga to W)."]}, "run_times": ["structure search with the learned potential PET-MAD and D3 (138 atoms): 357 s on 16 vCPUs (AMD EPYC).", "r²SCAN+rVV10 potentials and edges of a bulk crystal in our DFT code (20 atoms): 6 s on 16 vCPUs (AMD EPYC).", "HSE06 band edges of a bulk crystal in our DFT code (20 atoms): 21 s on 60 vCPUs (AMD EPYC).", "r²SCAN+rVV10 relaxation of a slab in our DFT code, 5 runs (90 to 138 atoms): 329 to 4,008 s each on 16 vCPUs (AMD EPYC, Intel Xeon).", "r²SCAN+rVV10 single point of a slab in our DFT code, 5 runs (90 to 138 atoms): 207 to 2,963 s each on 16 vCPUs (AMD EPYC, Intel Xeon).", "r²SCAN+rVV10 relaxation of a slab in our DFT code, 2 runs (48 atoms): 61 to 71 s each on 16 vCPUs (Intel Xeon).", "r²SCAN+rVV10 single point of a slab in our DFT code, 2 runs (48 atoms): 40 to 50 s each on 16 vCPUs (Intel Xeon)."]}